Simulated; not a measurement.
{"subject": "Segregation of Zr to the Σ19 (331)[1-10] symmetric tilt boundary of Cu (fcc)", "series": ["Guests at the Σ19 (331)[1-10] symmetric tilt boundary of Cu (fcc), in which the guest changes", "Zr at the grain boundaries of Cu (fcc), in which the boundary changes", "Zr at the Σ19 (331)[1-10] symmetric tilt boundary of fcc metals, in which the host changes"], "method": "Plane-wave PAW r²SCAN, at a cutoff of 450 eV, with no spin–orbit coupling, zero-point energy or entropy. The periodic cell has 224 sites and one guest for every 1.11 nm² of the boundary, 10.1 Å from its images. Its size is fixed, and its second boundary, whose atoms are held, is 11.7 Å away. The learned potential PET-MAD proposed forms at the boundary from 24 starts. r²SCAN relaxed 7 of those forms, mostly the likeliest to be lowest. The perfect crystal, in a cell of 108 sites, was searched likewise. The starts had the guest both on sites and in holes, and an atom that it replaces goes to the perfect crystal. A guest beside a vacancy wasn't tried, and a large one may lie lower there. Relaxations ran to 0.015 eV/Å, looser than the program's default, on 4 k-points with a Gaussian smearing of 0.25 eV. Each energy is a single point on 24 k-points, at a smearing of 0.15 eV, with a search for lower electronic states, extrapolated to no smearing. In those the program solves a few k-points and interpolates to the rest, which isn't its default, and the search's trials take a coarser mesh. The other cells' meshes are about as dense. The other methods are such single points on r²SCAN's lowest structures, scaled to their own volume of Cu: PBEsol (360 eV, lengths × 0.9964) and RPBE (360 eV, lengths × 1.0269). Neighbours are an element's atoms up to 1.25 times as far as its nearest. A segregation energy is a form's energy less that of the guest's lowest form in the perfect crystal, so a negative one means that the boundary binds it. Whether the guest would dissolve or precipitate isn't tested.", "known_errors": "In our tests on 14 cases in metals, twice the area moved the lowest segregation energy by 0.04 eV on average (6% of the mean size, and at most 0.20 eV), and the change in the work of separation by 0.05 eV on average (5% of the mean size, and at most 0.39 eV). Harder searches on other potentials found a form over 0.05 eV lower, in the bulk or at the boundary, in none of 40 random cases, and on the faces in 1 of 40.", "lab_check": "This sort missed its lab check, of segregation energies in metals. Differences between guests' enthalpies in one metal were off by 0.43 eV, or 139% of their measured size. The median of three of our higher-energy boundaries stood for a polycrystal. Ours is the lowest site's energy at 0 K, while a measurement is made hot, and averages over many sites.", "clean_boundary": {"method": "r²SCAN", "crystal": "fcc", "sigma": 19, "disorientation_deg": 26.53, "energy_J_m2": 0.893, "excess_volume_A": 0.22, "work_of_separation_J_m2": 2.73, "roomiest_hole_radius_A": 2.01, "roomiest_hole_radius_in_the_bulk_A": 1.79, "repeat_in_coincidence_cells": 2, "found_by": "A search of 4,883 trials on interatomic potentials, ranked by the learned PET-MAD, varied the grains' slide, the boundary's number of atoms and its repeat, at the crystal's composition. r²SCAN relaxed the lowest candidates, and this is the lowest of those that ended soundly, or the simplest that ties with it. Another form lies within 3% of its energy."}, "in_the_perfect_crystal": [{"form": "in place of Cu", "r²SCAN": {"site_without_the_guest": {"neighbours": "12 Cu at a mean 2.53 Å", "Voronoi_volume_A3": 11.4}, "guest_to_neighbours_A": {"Cu": [2.63, 2.63, 2.63, 2.63, 2.63, 2.63, 2.63, 2.63, 2.63, 2.63, 2.63, 2.63]}, "guest_Voronoi_volume_A3": 12.9, "largest_move_of_the_host_A": 0.11, "guest_Bader_charge_e": 1.51}}], "at_the_boundary": [{"form": "in place of Cu, on the plane", "such_places_per_nm2": 7.18, "r²SCAN": {"site_without_the_guest": {"neighbours": "11 Cu at a mean 2.56 Å", "Voronoi_volume_A3": 12.4}, "guest_to_neighbours_A": {"Cu": [2.48, 2.63, 2.63, 2.66, 2.66, 2.7, 2.79, 2.79, 2.84, 2.84, 2.94, 3.08]}, "guest_Voronoi_volume_A3": 14.8, "largest_move_of_the_host_A": 0.38, "guest_Bader_charge_e": 1.6, "segregation_energy_eV": -0.77}}, {"form": "in place of Cu, 1.7 Å from the plane (the roomiest site)", "such_places_per_nm2": 7.18, "r²SCAN": {"site_without_the_guest": {"neighbours": "10 Cu at a mean 2.51 Å", "Voronoi_volume_A3": 12.4}, "guest_off_that_site_A": 0.42, "guest_to_neighbours_A": {"Cu": [2.47, 2.62, 2.62, 2.65, 2.66, 2.75, 2.75, 2.83, 2.83, 2.86, 2.86]}, "guest_Voronoi_volume_A3": 14.7, "largest_move_of_the_host_A": 0.4, "guest_Bader_charge_e": 1.58, "segregation_energy_eV": -0.73}}, {"form": "in place of Cu, 2.3 Å from the plane", "such_places_per_nm2": 7.18, "r²SCAN": {"site_without_the_guest": {"neighbours": "13 Cu at a mean 2.61 Å", "Voronoi_volume_A3": 12.1}, "guest_to_neighbours_A": {"Cu": [2.62, 2.62, 2.69, 2.69, 2.71, 2.71, 2.72, 2.72, 2.74, 2.74, 2.76, 2.77, 2.77]}, "guest_Voronoi_volume_A3": 13.7, "largest_move_of_the_host_A": 0.27, "guest_Bader_charge_e": 1.55, "segregation_energy_eV": -0.72}}, {"form": "in place of Cu, 1.8 Å from the plane", "such_places_per_nm2": 7.18, "r²SCAN": {"site_without_the_guest": {"neighbours": "11 Cu at a mean 2.51 Å", "Voronoi_volume_A3": 11.7}, "guest_off_that_site_A": 0.52, "guest_to_neighbours_A": {"Cu": [2.57, 2.58, 2.6, 2.61, 2.63, 2.63, 2.74, 2.74, 2.86, 2.86, 3.0, 3.1, 3.22]}, "guest_Voronoi_volume_A3": 14.4, "largest_move_of_the_host_A": 0.39, "guest_Bader_charge_e": 1.56, "segregation_energy_eV": -0.37}}, {"form": "in place of Cu, 3.3 Å from the plane", "such_places_per_nm2": 7.18, "r²SCAN": {"site_without_the_guest": {"neighbours": "12 Cu at a mean 2.54 Å", "Voronoi_volume_A3": 11.6}, "guest_to_neighbours_A": {"Cu": [2.63, 2.64, 2.66, 2.66, 2.66, 2.66, 2.69, 2.69, 2.69, 2.77, 2.77, 2.88, 3.19, 3.19]}, "guest_Voronoi_volume_A3": 13.9, "largest_move_of_the_host_A": 0.86, "guest_Bader_charge_e": 1.57, "segregation_energy_eV": -0.27}}, {"form": "near a site of Cu, whose atom it has pushed into a hole, on the plane", "such_places_per_nm2": 7.18, "r²SCAN": {"site_without_the_guest": {"neighbours": "11 Cu at a mean 2.56 Å", "Voronoi_volume_A3": 12.4}, "guest_off_that_site_A": 1.37, "guest_to_neighbours_A": {"Cu": [2.49, 2.69, 2.7, 2.71, 2.77, 2.79, 2.81, 2.81, 2.82, 2.86, 3.03, 3.08]}, "guest_Voronoi_volume_A3": 15.4, "largest_move_of_the_host_but_for_the_pushed_atom_A": 1.9, "guest_Bader_charge_e": 1.64, "segregation_energy_eV": -0.16}}, {"form": "in place of Cu, 2.7 Å from the plane (the tightest site)", "such_places_per_nm2": 7.18, "r²SCAN": {"site_without_the_guest": {"neighbours": "12 Cu at a mean 2.51 Å", "Voronoi_volume_A3": 11.1}, "guest_to_neighbours_A": {"Cu": [2.59, 2.59, 2.59, 2.59, 2.6, 2.6, 2.62, 2.62, 2.64, 2.64, 2.66, 2.72]}, "guest_Voronoi_volume_A3": 12.7, "largest_move_of_the_host_A": 0.25, "guest_Bader_charge_e": 1.5, "segregation_energy_eV": 0.22}}], "lowest_form": {"segregation_energy_eV": {"r²SCAN": -0.77, "PBEsol": -0.75, "RPBE": -0.59}, "agreement": "The methods agree on the sign. In r²SCAN, PBEsol and RPBE the boundary binds the guest. They span 0.18 eV, or 23% of the largest."}, "cohesion": {"method": "The cell is parted at the weakest cut that was found for the clean boundary (others may be as weak) by 13 Å of vacuum, with a dipole correction, and relaxed. The change in the work of separation is the guest's energy on the faces less that in its lowest form at the boundary (Rice and Wang's measure), so a positive one strengthens it and a negative one embrittles it. This is ideal brittle parting, with no plasticity, and it matters only as far as the guest gathers there. r²SCAN relaxed 5 of the potential's forms on the faces.", "lab_check": "This sort passed its lab check, of the sign of a guest's effect on cohesion in metals. Most of those measurements are loose, and the size of the change is unchecked.", "with_the_guest_in_its_lowest_form_on_or_just_under_either_face": {"form": "in place of Cu, 2.0 Å beneath the outermost plane of a face", "r²SCAN": {"site_without_the_guest": {"neighbours": "12 Cu at a mean 2.52 Å", "Voronoi_volume_A3": 11.4}, "guest_off_that_site_A": 0.4, "guest_to_neighbours_A": {"Cu": [2.5, 2.64, 2.64, 2.65, 2.65, 2.67, 2.67, 2.7, 2.7, 2.8, 2.8, 2.86]}, "guest_Voronoi_volume_A3": 13.6, "largest_move_of_the_host_A": 0.51, "guest_Bader_charge_e": 1.57, "change_in_work_function_eV": -0.07, "segregation_energy_eV": -0.57}, "change_in_work_of_separation_eV_per_guest": {"r²SCAN": 0.2, "PBEsol": 0.2, "RPBE": 0.1}, "at_this_coverage": {"r²SCAN": {"J_m2": 0.03, "percent_of_the_clean_work": 1.1}}, "agreement": "The methods agree on the sign. In r²SCAN, PBEsol and RPBE it raises the work of separation of the boundary. They span 0.10 eV, or 50% of the largest."}, "with_the_guest_left_where_that_cut_finds_it": {"form": "in place of Cu, 0.3 Å beyond the outermost plane of a face", "r²SCAN": {"site_without_the_guest": {"neighbours": "7 Cu at a mean 2.48 Å"}, "guest_off_that_site_A": 0.42, "guest_to_neighbours_A": {"Cu": [2.62, 2.62, 2.65, 2.65, 2.73, 2.73, 2.73]}, "largest_move_of_the_host_A": 0.09, "guest_Bader_charge_e": 1.38, "change_in_work_function_eV": -0.38, "segregation_energy_eV": -0.2}, "change_in_work_of_separation_eV_per_guest": {"r²SCAN": 0.57, "PBEsol": 0.59, "RPBE": 0.82}, "at_this_coverage": {"r²SCAN": {"J_m2": 0.08, "percent_of_the_clean_work": 3.0}}, "agreement": "The methods agree on the sign. In r²SCAN, PBEsol and RPBE it raises the work of this parting, which isn't the easiest. They span 0.25 eV, or 30% of the largest."}}, "structure": {"about": "The lowest form at the boundary, relaxed in r²SCAN, in Å, from the guest outwards. The boundary is normal to z.", "cell": [[10.113, 0.0, 0.0], [5.057, 11.021, 0.0], [0.0, 0.0, 23.415]], "atoms": "Zr 0.00 0.00 0.00; Cu 0.00 1.40 2.05; Cu 1.32 1.08 -2.01; Cu -1.32 1.08 -2.01; Cu 2.64 -0.26 -0.20; Cu -2.64 -0.26 -0.20; Cu 0.00 -2.55 0.89; Cu 1.27 -2.20 -1.16; Cu -1.27 -2.20 -1.16; Cu -1.26 -0.84 2.41; Cu 1.26 -0.84 2.41; Cu 0.00 -0.86 -2.82; Cu 0.00 2.91 -1.03; Cu -2.49 1.26 1.68; Cu 2.49 1.26 1.68; Cu -2.50 -2.47 0.90; Cu 2.51 -2.47 0.90; Cu -1.25 3.26 1.04; Cu 1.25 3.27 1.04; Cu 2.54 -0.87 -2.78; Cu -2.54 -0.87 -2.78; Cu 2.52 2.92 -1.00; Cu -2.53 2.92 -1.00; Cu 0.00 0.57 4.24; Cu 0.00 2.62 -3.47; Cu 3.81 1.06 -1.90; Cu -3.82 1.06 -1.90; Cu 0.00 -2.91 3.30; Cu -3.79 -0.81 2.30; Cu 3.80 -0.82 2.30; Cu 3.80 -2.24 -1.16; Cu -3.80 -2.24 -1.16; Cu 0.00 -4.22 -1.79; Cu 1.27 0.59 -4.41; Cu -1.27 0.59 -4.41; Cu -1.31 2.72 3.51; Cu 1.32 2.72 3.51; Cu 1.26 -2.89 -3.55; Cu -1.26 -2.89 -3.55; Cu -2.53 0.58 4.10; Cu 2.53 0.59 4.10; Cu -1.27 -4.46 1.68; Cu 1.28 -4.46 1.68; Cu -2.55 2.65 -3.46; Cu 2.55 2.65 -3.46; Cu -5.06 -0.27 -0.15; Cu -2.53 -2.91 3.30; Cu 2.54 -2.91 3.30; Cu 3.79 3.30 1.03; Cu 0.00 5.18 -0.02; Cu 2.53 -4.24 -1.81; Cu -2.53 -4.24 -1.81; Cu -1.27 -1.47 4.91; Cu 1.27 -1.47 4.91; Cu 0.00 4.68 2.62; Cu -1.26 4.65 -2.40; Cu 1.26 4.65 -2.40; Cu 0.00 -1.42 -5.24; Cu 5.06 1.29 1.67; Cu -5.05 -2.50 0.90; Cu -3.80 2.66 3.41; Cu 3.80 2.66 3.41; Cu -2.52 5.19 -0.01; Cu 2.52 5.19 -0.01; Cu 3.79 0.61 -4.36; Cu -3.79 0.61 -4.36; Cu -5.06 -0.87 -2.77; Cu -2.52 4.68 2.62; Cu 2.53 4.68 2.62; Cu 5.05 2.95 -1.00; Cu -3.79 -2.89 -3.54; Cu 2.53 -1.42 -5.21; Cu -2.53 -1.42 -5.21; Cu -3.79 -4.44 1.66; Cu 0.00 2.05 -5.95; Cu -3.79 -1.45 4.86; Cu 3.79 -1.45 4.86; Cu 1.27 2.08 5.85; Cu -1.27 2.08 5.85; Cu 3.79 4.67 -2.38; Cu 0.00 -4.97 -4.18; Cu 5.06 0.58 4.07; Cu 0.00 4.14 5.10; Cu 0.00 -0.02 6.58; Cu 1.27 -4.89 4.21; Cu -1.26 -4.90 4.21; Cu -1.27 4.06 -5.02; Cu 1.27 4.06 -5.02; Cu 5.06 2.64 -3.44; Cu -5.05 -2.90 3.28; Cu 0.00 -3.48 5.80; Cu 2.53 2.05 -5.94; Cu -2.53 2.05 -5.94; Cu -5.06 -4.25 -1.81; Cu 2.52 -4.97 -4.19; Cu -2.53 -4.97 -4.19; Cu 1.26 -3.47 -5.92; Cu -1.27 -3.47 -5.92; Cu 1.26 0.03 -6.87; Cu -1.27 0.03 -6.87; Cu -2.53 0.00 6.52; Cu 2.53 0.00 6.52; Cu -2.55 4.14 5.10; Cu 2.55 4.14 5.10; Cu 6.33 3.30 1.03; Cu 2.53 -3.47 5.80; Cu -2.53 -3.48 5.80; Cu -3.79 2.07 5.80; Cu 3.79 2.07 5.80; Cu 5.06 5.21 0.00; Cu 5.06 4.68 2.62; Cu -5.06 -1.41 -5.20; Cu -3.79 -4.90 4.21; Cu 3.80 4.07 -5.03; Cu 1.27 -2.04 7.38; Cu -1.27 -2.04 7.38; Cu -6.32 -2.89 -3.54; Cu 3.79 0.04 -6.85; Cu -3.79 0.04 -6.85; Cu -3.80 -3.47 -5.92; Cu -6.32 -4.44 1.66; Cu 0.00 -1.98 -7.67; Cu 5.06 2.04 -5.93; Cu 6.32 4.67 -2.38; Cu -5.06 0.00 6.50; Cu -5.06 -4.97 -4.20; Cu 5.06 4.12 5.08; Cu 2.53 -1.97 -7.65; Cu -2.53 -1.97 -7.66; Cu 0.00 3.56 7.56; Cu 1.26 3.48 -7.50; Cu -1.27 3.48 -7.51; Cu 1.26 1.46 8.19; Cu -1.27 1.46 8.19; Cu -5.06 -3.46 5.78; Cu -3.79 -2.03 7.36; Cu 3.79 -2.03 7.36; Cu 0.00 1.48 -8.44; Cu 0.00 5.50 -6.65; Cu 2.53 3.56 7.54; Cu -2.53 3.56 7.54; Cu 1.26 -5.46 6.74; Cu -1.26 -5.46 6.74; Cu 2.53 1.48 -8.44; Cu -2.53 1.48 -8.43; Cu 0.00 -0.58 8.96; Cu 2.53 5.50 -6.64; Cu -2.53 5.50 -6.64; Cu -6.32 -4.90 4.20; Cu 6.31 4.07 -5.02; Cu 3.79 3.48 -7.50; Cu -3.79 1.46 8.17; Cu 3.79 1.46 8.17; Cu 0.00 -4.03 8.32; Cu -2.53 -0.57 8.93; Cu 2.53 -0.57 8.93; Cu 1.27 -4.06 -8.29; Cu -1.27 -4.06 -8.29; Cu -6.32 -3.47 -5.92; Cu -5.06 -1.97 -7.65; Cu -3.79 -5.46 6.73; Cu -1.26 -0.58 -9.46; Cu 1.26 -0.58 -9.46; Cu 2.53 -4.02 8.31; Cu -2.53 -4.03 8.31; Cu 5.06 3.55 7.53; Cu 5.05 1.48 -8.43; Cu -3.79 -4.05 -8.29; Cu 5.06 5.51 -6.65; Cu 3.79 -0.58 -9.46; Cu -3.79 -0.58 -9.46; Cu -1.26 -2.45 9.88; Cu 1.26 -2.45 9.88; Cu -5.06 -0.57 8.93; Cu 0.00 2.78 9.91; Cu 0.00 4.94 -9.06; Cu 0.00 -2.73 -10.03; Cu 6.32 3.48 -7.50; Cu -5.06 -4.02 8.31; Cu -1.26 3.06 -10.00; Cu 1.26 3.06 -10.00; Cu -2.53 2.78 9.91; Cu 2.53 2.78 9.91; Cu 2.53 4.94 -9.06; Cu -2.53 4.94 -9.06; Cu 1.27 4.93 9.35; Cu -1.26 4.93 9.35; Cu -1.26 0.76 10.55; Cu 1.26 0.76 10.55; Cu -2.53 -2.73 -10.03; Cu 2.53 -2.73 -10.03; Cu -6.32 -5.46 6.73; Cu -3.79 -2.45 9.88; Cu 3.79 -2.45 9.88; Cu 0.00 1.16 -10.84; Cu 3.79 3.06 -10.00; Cu -6.32 -4.05 -8.29; Cu -2.53 1.16 -10.84; Cu 2.53 1.16 -10.84; Cu 3.79 4.93 9.34; Cu -3.79 0.76 10.55; Cu 3.79 0.76 10.55; Cu 5.06 2.78 9.91; Cu 5.06 4.94 -9.06; Cu -5.06 -2.73 -10.03; Cu 0.00 -4.35 10.72; Cu 0.00 -1.13 11.61; Cu -1.26 -4.75 -10.67; Cu 1.26 -4.75 -10.67; Cu -2.53 -4.35 10.72; Cu 2.53 -4.35 10.72; Cu -2.53 -1.13 11.61; Cu 2.53 -1.13 11.61; Cu 5.06 1.16 -10.84; Cu 6.32 3.06 -10.00; Cu -3.79 -4.75 -10.67; Cu 6.32 4.93 9.34; Cu 0.00 4.38 11.69; Cu -5.06 -4.35 10.72; Cu -5.06 -1.13 11.61; Cu -2.53 4.38 11.69; Cu 2.53 4.38 11.69; Cu -6.32 -4.75 -10.67; Cu 5.06 4.38 11.69"}, "run_times": ["relaxations with the learned potential PET-MAD, which propose the guest's sites, 3 runs (108 to 224 atoms): 88 to 558 s each on 16 vCPUs (AMD EPYC, Intel Xeon).", "r²SCAN relaxation, 4 runs (108 to 109 atoms): 95 to 267 s each on 8 vCPUs (AMD EPYC).", "r²SCAN single point, with a search for lower electronic states, in the DFT code, 2 runs (108 atoms): 354 to 514 s each on 16 vCPUs (AMD EPYC).", "PBEsol stresses of the perfect crystal, for its lattice, in the DFT code (1 atoms): 4 s on 16 vCPUs (AMD EPYC).", "PBEsol single point, with a search for lower electronic states, in the DFT code, 2 runs (108 atoms): 319 to 585 s each on 8 vCPUs (AMD EPYC).", "RPBE stresses of the perfect crystal, for its lattice, in the DFT code (1 atoms): 5 s on 16 vCPUs (AMD EPYC).", "RPBE single point, with a search for lower electronic states, in the DFT code, 2 runs (108 atoms): 466 to 680 s each on 8 vCPUs (AMD EPYC, Intel Xeon).", "r²SCAN relaxation, 12 runs (224 to 225 atoms): 172 to 1,043 s each on 16 vCPUs (AMD EPYC, AMD EPYC 9755, Intel Xeon).", "r²SCAN single point, with a search for lower electronic states, in the DFT code, 8 runs (224 to 225 atoms): 726 to 1,468 s each on 32 vCPUs (AMD EPYC, Intel Xeon).", "PBEsol single point, with a search for lower electronic states, in the DFT code (224 atoms): 718 s on 32 vCPUs (AMD EPYC).", "PBEsol single point, with a search for lower electronic states, in the DFT code, 2 runs (224 atoms): 33 to 48 s each on one H200.", "RPBE single point, with a search for lower electronic states, in the DFT code (224 atoms): 483 s on 32 vCPUs (AMD EPYC).", "RPBE single point, with a search for lower electronic states, in the DFT code, 2 runs (224 atoms): 34 to 49 s each on one H200.", "r²SCAN relaxation, 8 runs (224 atoms): 209 to 496 s each on 32 vCPUs (AMD EPYC, Intel Xeon).", "r²SCAN single point, with a search for lower electronic states, in the DFT code (224 atoms): 93 s on one H200.", "r²SCAN single point, with a search for lower electronic states, in the DFT code, 3 runs (224 atoms): 93 to 107 s each on one H100.", "PBEsol single point, with a search for lower electronic states, in the DFT code, 2 runs (224 atoms): 46 to 60 s each on one H100.", "RPBE single point, with a search for lower electronic states, in the DFT code, 2 runs (224 atoms): 49 to 58 s each on one H100."]}